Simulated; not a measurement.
{"formula": "NiCu3Al6", "space_group": "P3m1", "property": "plasma frequency and Fermi velocity", "method": {"name": "r²SCAN", "program": "The DFT code and BoltzTraP2 26.3.1", "known_error": "In our tests on 28 metals, its plasma frequencies missed the measured ones by 13% in the median and were mostly too high, most of all in the magnets Fe and FeSn, at 1.7 and 2.6 times the measured."}, "notes": ["BoltzTraP2 interpolated the bands from 449 irreducible k-points. The sums over the Fermi surface are at 300 K, without spin–orbit coupling. The plasma frequency is Drude's, unscreened. All electrons are taken to have one mean free path λ, which isn't calculated. Correlations that make electrons heavier are left out."], "values": {"plasma_frequency_eV": 5.49, "rms_fermi_velocity_1e5_m_per_s": 7.67, "resistivity_times_mean_free_path_1e-16_ohm_m2": 14.3, "lowest_plasma_frequency_eV": 4.49, "highest_plasma_frequency_eV": 5.92, "resistivity_times_mean_free_path_along_best_axis_1e-16_ohm_m2": 12.9, "resistivity_times_mean_free_path_along_worst_axis_1e-16_ohm_m2": 18.5}, "structure": {"cell": {"a": 4.092, "c": 9.829}, "sites": [["Ni", "1a", 0, 0, 0], ["Cu", "1a", 0, 0, 0.497], ["Cu", "1b", "1/3", "2/3", 0.1485], ["Cu", "1b", "1/3", "2/3", 0.6499], ["Al", "1a", 0, 0, 0.2458], ["Al", "1a", 0, 0, 0.7564], ["Al", "1b", "1/3", "2/3", 0.395], ["Al", "1b", "1/3", "2/3", 0.8999], ["Al", "1c", "2/3", "1/3", 0.0552], ["Al", "1c", "2/3", "1/3", 0.5754]], "relaxed_in": "r²SCAN", "starting_structure": "a guess, made by putting other elements into another crystal's structure, and relaxing or resizing it with learned potentials"}, "ground_state": {"method": "r²SCAN", "program": "dft", "energy_above_hull_meV_per_atom": 12, "magnetic_order": "none"}, "notes_on_the_results": {"notes": ["The plasma frequency is 5.92 eV in the ab plane and 4.49 along c, with a root mean square of 5.49. On their own k-mesh, these sums have 0.28 states per eV and atom at the Fermi level.", "The resistivity times λ is 12.9 × 10⁻¹⁶ Ω m² in the ab plane and 18.5 along c, with a harmonic mean of 14.3."]}, "run_times": {"this_property": ["r²SCAN single point with band energies (10 atoms, 400 k-points, bands at 68 k-points): 22 s on 4 vCPUs (AMD EPYC).", "r²SCAN single point with band energies, 4 runs (10 atoms, 400 k-points): from 13 s (bands at 183 k-points) to 16 s (bands at 320 k-points) on 16 vCPUs (AMD EPYC), summing to 59 s.", "BoltzTraP2, band interpolation and Boltzmann transport, 3 runs (10 atoms, 7 bands): from 11 s (449 irreducible k-points) to 16 s (68 irreducible k-points) on 4 vCPUs (AMD EPYC), summing to 41 s.", "Together these used 20 vCPU-minutes."]}}